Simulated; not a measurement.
{"material": "P4/mmm MnPt(001) on P4/nmm LaCuOS(001)", "family": "metals on semiconductors and insulators", "design": {"substrate": "LaCuOS", "film": "MnPt", "fit": 1}, "method": "One abrupt interface between two stoichiometric slabs in vacuum, at 0 K, with the film strained to the substrate. Indices are on the axes of each space group's standard setting. Each crystal was relaxed beforehand in r²SCAN+rVV10 in VASP. The learned potential PET-MAD ranked its faces and endings, and with D3 chose the arrangement, and but for magnetic metals and some other magnets set the film's thinning and inner displacements and each slab's far face, which DFT holds as they are. r²SCAN+rVV10 in our DFT code (PAW, 480 eV, dipole correction) relaxed up to 6 Å on each side of the interface, and the same atoms of each slab alone, for up to three pairs of endings. The values are those of the pair with the highest work of separation less the cost of its two cuts, which is the potential's less what the bare slabs gain in DFT. Band edges are those of the unstrained bulk crystals in HSE06, plus any spin–orbit shift from r²SCAN in VASP, lined up by the atoms' potentials in each slab's middle, and followed to the interface along any field there.", "check_against_measurements": {"summary": "The barriers were compared with published measurements on 249 pairs, whatever face was measured and with a pair's two barriers related by its measured gap, and were 0.45 eV off for electrons and 0.53 for holes (root mean square), with the largest misses on wide gaps. Their differences between two substrates under one metal beat predicting none, though for electrons only narrowly without the gaps of over 5 eV, but those between two metals on one substrate didn't: they were 0.44 eV off against 0.38, though 70% of those measured at 0.2 eV or more had the right sign. The works were compared with those of 62 pairs, mostly from liquid drops on ceramics or glass and then raised by 28% (the median by which the solid metals' calculated surface energies exceed their liquids' measured surface tensions), and were 0.76 J/m² too high on average, most of all on nitrides, SiC and diamond, and their differences were worse than predicting none (1.04 against 0.54 J/m²). The dipole is unchecked. Where two metals' barriers were calculated to differ by 0.65 eV or more, the measured difference was typically a third of that, so a ranking of metals is the calculation's, and may not hold in real contacts. The 25 electron barriers that were calculated at 0.6 eV or less, with 1.5 eV or more for holes, were 0.5 eV too low on average. About a fifth of the library was added after this comparison: most of its magnets, ordered alloys and semimetals, every crystal of over 24 atoms, and those with Pr, Nd or a noble gas. Eleven electron barriers with those metals, seven of them Cr's, were then 0.77 eV off, or 0.43 without Cr on BN, which was 2.2 eV too low. Three more were stopped unfinished.", "properties": {"electron barrier": {"bar": "missed, with an error in a change of substrate of 0.63 eV, against a bar of 0.40 and 1.31 for predicting no change", "least_change_taken_as_resolved": "0.65 eV"}, "hole barrier": {"bar": "missed, with an error in a change of substrate of 0.80 eV, against a bar of 0.40 and 1.71 for predicting no change", "least_change_taken_as_resolved": "0.8 eV"}}, "failed": {"a barrier's change between two metals on one substrate": "an error of 0.44 eV, against a bar of 0.40 and 0.38 for predicting no change", "work of separation": "an error in a change of 1.04 J/m², against a bar of 0.45 and 0.54 for predicting no change"}}, "known_limit": "Against measurements of liquid metals on crystals with a gap, this method's works of separation did worse than predicting no change. They are those of ideal, clean faces, and can be many times the measured ones, above all on diamond, SiC and nitrides.", "warnings": ["r²SCAN often makes a magnetic metal's moments too large, as it may MnPt's.", "Nothing tests how far the two crystals would react in time, or whether this interface could be grown. Other faces, endings or oxygen contents can give very different values."], "caution": "Some of these results are doubtful; see the notes after them.", "substrate": {"formula": "LaCuOS", "space_group": "P4/nmm", "lattice_lengths_A": [3.965, 3.965, 8.464], "face": "(001)", "cells_in_the_ending": 1, "outer_planes_before_relaxing": "Cu, S at 1.3 Å, La at 3.0 Å (the cut goes through a plane of Cu₂, and leaves it partly filled, with Cu)", "on_the_relaxed_bare_face": "each element's outermost atom lies at a depth of 0.0 Å for Cu, 0.8 Å for S, 2.5 Å for La and 3.8 Å for O", "hse06_gap_eV": 2.86, "r2scan_rvv10_gap_without_spin_orbit_coupling_eV": 1.91, "spin_orbit_coupling_included": true, "bare_ionisation_energy_eV": 5.02, "bare_electron_affinity_eV": 2.17}, "film": {"formula": "MnPt", "space_group": "P4/mmm", "lattice_lengths_A": [2.826, 2.826, 3.649], "face": "(001)", "cells_in_the_ending": 1, "outer_planes_before_relaxing": "Pt₂, Mn₂ at 1.8 Å", "on_the_relaxed_bare_face": "each element's outermost atom lies at a depth of 0.0 Å for Pt and 1.7 Å for Mn", "note": "The lattice lengths are the unstrained crystal's, and the bare levels the strained film's.", "bare_work_function_eV": 5.17}, "fit": "1 cell of MnPt(001) on 1 of LaCuOS(001), with [1-10] along [100], in 15.7 Å² and 40 atoms; the film is strained by −0.8% and −0.8% in the plane and +0.9% along its normal", "values": {"electron_barrier_eV": 2.16, "hole_barrier_eV": 0.69, "work_of_separation_J_per_m2": 2.39, "shortest_distance_across_A": 2.6, "interface_dipole_eV": 0.84}, "standard_errors": {}, "definitions": {"electron_barrier_eV": "The substrate's conduction edge less the Fermi level.", "hole_barrier_eV": "The Fermi level less the substrate's valence edge.", "work_of_separation_J_per_m2": "The energy to part the interface into two relaxed slabs, with the film still strained.", "shortest_distance_across_A": "The shortest distance between an atom of the substrate and one of the film.", "interface_dipole_eV": "How far joining raises the film's levels against the substrate's, from where a common vacuum level puts them."}, "search": ["the learned potential PET-MAD, with D3's dispersion, relaxed 32 placings of 2 pairs of endings, and has a work of separation of 2.46 J/m² for this one", "LaCuOS ends, before relaxing and in one cell of its face, in Cu, S at 1.3 Å, La at 3.0 Å (the cut goes through a plane of Cu₂, and leaves it partly filled, with Cu)", "MnPt ends, before relaxing and in one cell of its face, in Pt₂, Mn₂ at 1.8 Å", "the potential has no spin, and was given V in place of Mn", "in the search, magnetic MnPt kept its bulk's structure throughout"], "other_endings": ["in the same DFT with MnPt ending in Mn₂, Pt₂ at 1.8 Å, which ranks 0.13 J/m² behind: electron barrier 1.46 eV, hole barrier 1.40 eV, dipole +0.95 eV and work of separation 2.42 J/m², with a bare work function of 4.57 eV for MnPt and Mn–Cu nearest across (its joined cell's furthest atom, of Cu, moved 0.27 Å)"], "bonding": "shortest distance across 2.60 Å (Pt–Cu, the film's atom first); contacts within 1.17 times their covalent radii and 0.7 Å of both atoms' shortest: Pt–Cu 25.4 per nm² at 2.60–2.63 Å, Pt–S 6.4 per nm² at 2.73 Å", "magnetism": ["bulk MnPt is antiferromagnetic, with 4.0 µB on Mn, which came lowest from 6 collinear starts in VASP's r²SCAN before it was relaxed, by 72 meV for each magnetic atom; longer and non-collinear orders weren't tried, and the real crystal's may differ", "in our DFT code's spheres, which differ from VASP's, its magnetic atoms nearest the interface have 3.9 µB on Mn, against 3.9 µB on Mn at the bare face; inside the slab they have 4.0 µB on Mn", "MnPt's cells are counted as magnetic ones, and its slab's moments needn't cancel", "with spins started as in the bulk, the joined cell has 0.1 µB, and its parts 0.0"], "moments_of_the_structures_atoms_bohr_magnetons": [-0.0, -0.0, -0.0, -0.0, -0.0, 0.0, -0.0, -0.0, -0.0, -0.0, 0.0, -0.0, -0.0, -0.0, -0.0, -0.0, -0.0, -0.0, 0.0, 0.0, 0.0, 0.0, 0.01, -0.0, 4.24, -4.25, -0.0, -0.0, 4.01, -4.0, 0.0, 0.0, 4.01, -3.99, 0.01, 0.01, 3.94, -3.91, 0.01, 0.01], "structure": {"cell_A": [[3.965, 0.0, 0.0], [0.0, 3.965, 0.0], [0.0, 0.0, 53.76]], "symbols": "Cu S La O O La S Cu Cu S La O O La S Cu Cu S La O O La S Cu Mn Mn Pt Pt Mn Mn Pt Pt Mn Mn Pt Pt Mn Mn Pt Pt", "substrate_atoms": 24, "positions_from_the_learned_potential_A": [[3.96, 3.95, 7.31], [0.0, 1.97, 8.09], [1.98, 0.0, 9.85], [0.0, 0.0, 11.08], [1.98, 1.98, 11.1], [0.0, 1.98, 12.36], [1.98, 0.0, 13.96], [0.0, 0.0, 15.3], [1.98, 1.98, 15.3], [0.0, 1.98, 16.65], [1.98, 0.0, 18.27], [0.0, 0.0, 19.54], [1.98, 1.98, 19.54], [0.0, 1.98, 20.8], [1.98, 0.0, 22.42], [0.0, 0.0, 23.77], [1.98, 1.98, 23.77], [0.0, 1.98, 25.12], [1.98, 3.96, 26.74], [0.0, 0.0, 27.97], [1.98, 1.98, 28.0], [3.96, 1.98, 29.26], [1.98, 3.96, 30.82], [1.98, 1.98, 31.86], [1.98, 1.98, 46.45], [0.0, 0.0, 46.45], [1.98, 0.0, 44.61], [0.0, 1.98, 44.61], [1.98, 1.98, 42.77], [0.0, 0.0, 42.77], [1.98, 0.0, 40.93], [0.0, 1.98, 40.93], [1.98, 1.98, 39.09], [0.0, 0.0, 39.09], [1.98, 0.0, 37.25], [0.0, 1.98, 37.25], [1.98, 1.98, 35.41], [0.0, 0.0, 35.41], [1.98, 0.0, 33.57], [0.0, 1.98, 33.57]], "relaxed_positions_A": [[3.96, 3.95, 7.31], [0.0, 1.97, 8.09], [1.98, 0.0, 9.85], [0.0, 0.0, 11.08], [1.98, 1.98, 11.1], [0.0, 1.98, 12.36], [1.98, 0.0, 13.96], [0.0, 0.0, 15.3], [1.98, 1.98, 15.3], [0.0, 1.98, 16.65], [1.98, 0.0, 18.27], [0.0, 0.0, 19.54], [1.98, 1.98, 19.54], [0.0, 1.98, 20.8], [1.98, 0.0, 22.42], [0.0, 0.0, 23.77], [1.98, 1.98, 23.77], [0.0, 1.98, 25.12], [1.98, 3.96, 26.72], [0.0, -0.0, 27.97], [1.98, 1.98, 28.0], [3.97, 1.98, 29.25], [1.98, 3.96, 30.86], [1.98, 1.98, 31.92], [1.98, 1.98, 46.44], [0.0, -0.0, 46.44], [1.98, -0.0, 44.6], [0.0, 1.98, 44.6], [1.98, 1.98, 42.76], [0.0, -0.0, 42.76], [1.98, -0.0, 40.92], [0.0, 1.98, 40.92], [1.98, 1.98, 39.08], [0.0, -0.0, 39.08], [1.98, -0.0, 37.26], [0.0, 1.98, 37.26], [1.98, 1.98, 35.38], [0.0, -0.0, 35.35], [1.98, -0.0, 33.59], [0.0, 1.98, 33.65]], "largest_force_eV_per_A": 0.033}, "notes_on_the_results": {"warnings": ["LaCuOS's bare levels, and so the dipole, are those of its partly filled plane, and may be far from a real surface's. So may the line-up, where the crystals hardly bond."]}, "run_times": ["structure search with the learned potential PET-MAD and D3 (40 atoms): 92 s on 16 vCPUs (AMD EPYC).", "r²SCAN+rVV10 potentials and edges of a bulk crystal in our DFT code (8 atoms): 4 s on 16 vCPUs (AMD EPYC).", "HSE06 band edges of a bulk crystal in our DFT code (8 atoms): 9 s on 16 vCPUs (AMD EPYC).", "r²SCAN+rVV10 relaxation of a slab in our DFT code, 5 runs (16 to 40 atoms): 25 to 997 s each on 16 vCPUs (AMD EPYC, Intel Xeon).", "r²SCAN+rVV10 single point of a slab in our DFT code, 5 runs (16 to 40 atoms): 35 to 195 s each on 16 vCPUs (AMD EPYC, Intel Xeon)."]}